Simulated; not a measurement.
{"formula": "Rb2Al2P2O", "space_group": "C2/m", "property": "orbital make-up of the electronic states", "method": {"name": "r²SCAN, with Löwdin's projections of the states", "program": "our DFT code", "known_error": "In our tests on 61 crystals, our DFT code and VASP agreed within 0.05 eV on a centre and 1 point on a share nine times in ten, but another choice of orbitals often changes a share by 10 to 60% of itself, and typically moves a centre by 0.1 eV, or by 0.3 for an early metal's d and 0.7 for a metal's p."}, "notes": ["Our DFT code projects the states on free atoms' orbitals, made orthogonal by Löwdin's method, and our own script averages over energy, so counts and shares are approximate.", "A shell's centre is the mean energy of the middle 80% of its filled states, over all its element's atoms, and its marks are the means around their 10% and 90% points. Its count includes its share of the bonds, so a formally empty shell has one too.", "Energies are from the valence-band top, and states are counted down to −12 eV, or −17 for Rb 4p. A shell may have gaps between its marks, so its centre is a mean and needn't be a level. Weight in a distant band can pull a mark far out, and the centre too.", "The shares of the highest filled and the lowest empty state are means over any states that are degenerate with them. Those within 0.3 eV can differ, since a flatter band nearby can outweigh that state.", "These states are calculated without spin–orbit coupling, which would split Rb 4p.", "The remaining notes are on the crystal's structure and ground state.", "The gap in r²SCAN is typically 20 to 30% too narrow, by our tests."], "caution": "Some of these results are doubtful; see the notes after them.", "values": {"filled_shells": {"Rb 4p": {"electrons_per_atom": 6.0, "centre_eV": -11.23, "lower_mark_eV": -11.6, "upper_mark_eV": -10.7}, "Al 3p": {"electrons_per_atom": 1.5, "centre_eV": -4.75, "lower_mark_eV": -10.4, "upper_mark_eV": -1.1}, "P 3p": {"electrons_per_atom": 4.3, "centre_eV": -1.57, "lower_mark_eV": -3.9, "upper_mark_eV": -0.3}, "O 2p": {"electrons_per_atom": 5.2, "centre_eV": -3.93, "lower_mark_eV": -6.3, "upper_mark_eV": -1.9}}, "shares_within_0.3_eV_of_the_valence_band_top_percent": {"P 3p": 88, "Al 3p": 4, "O 2p": 2, "the rest": 6}, "shares_within_0.3_eV_of_the_conduction_band_bottom_percent": {"Al 3p": 38, "P 3p": 3, "the rest": 59}, "shares_of_the_highest_filled_state_percent": {"P 3p": 87, "Al 3p": 6, "O 2p": 3, "the rest": 3}, "shares_of_the_lowest_empty_state_percent": {"Al 3p": 43, "P 3p": 1, "the rest": 55}}, "structure": {"cell": {"a": 11.508, "b": 3.919, "c": 8.082, "beta": 119.69}, "sites": [["Rb", "4i", 0.4348, 0, 0.6564], ["Al", "4i", 0.1678, 0, 0.0506], ["P", "4i", 0.2072, 0, 0.7822], ["O", "2a", 0, 0, 0]], "relaxed_in": "r²SCAN", "starting_structure": "a guess, made by putting other elements into another crystal's structure, and relaxing or resizing it with learned potentials"}, "ground_state": {"method": "r²SCAN", "program": "our DFT code", "energy_above_hull_meV_per_atom": 4, "magnetic_order": "none"}, "notes_on_the_results": {"notes": ["What a shell has below the lowest energy that is counted, as in the 2s bands of N, O and F, is left out, so its count can be short. That limit may run through a band here, so the marks and centres of Al 3p may depend on it.", "The highest energy at which Rb 4p holds most of the states is −10.93 eV, and the next band begins 0.25 eV above that.", "The rest of the states lies in shells that aren't named, such as most elements' outer s, or in no orbital, as between the atoms. At the conduction-band bottom it is so large that the named shells are a poor description. Most metals' empty p shells aren't projected on, so their neighbours' counts and shares take in part of that weight."]}, "run_times": {"this_property": ["Our DFT code, r²SCAN single point with density of states (7 atoms, 7×7×7 k-mesh, 16×16×16 k-mesh for the density of states): 47 s on 16 vCPUs (Intel Xeon)."]}}